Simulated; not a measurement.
{"formula": "Gd3Si2S8At", "space_group": "C2/c", "property": "Bader charges", "method": {"name": "r²SCAN, with Bader's analysis of the density", "program": "our DFT code", "known_error": "In our tests on over 100 crystals, our DFT code's and VASP's mean charges of an element differed by 0.01 e in the median, and by about 0.3 e at most, in perchlorates, where our DFT code's match a calculation with all the electrons."}, "notes": ["A Bader charge is not an oxidation state: in a salt it's usually smaller, and in an alloy it also counts how the atoms share the space.", "Our own script averages the atoms' charges, and gives any maximum of the density on a bond between two like atoms of a non-metal or metalloid to those atoms.", "The values leave out spin–orbit coupling.", "The remaining notes are on the crystal's structure and ground state.", "Nearly all the compounds of At from which the hull is built are copies of like elements' compounds, so a missing competing phase is likelier than usual.", "Spin–orbit coupling, left out unless a result names it, is strong in At. In our r²SCAN tests it raised four astatides' formation energies by 0.2 eV per At atom, lowered KAtF₄'s by as much, and narrowed the astatides' gaps by up to 0.9 eV.", "The gap in r²SCAN is typically 20 to 30% too narrow, by our tests.", "With spin–orbit coupling a gap in r²SCAN is usually too narrow, so it needn't be nearer the real one than the gap without.", "r²SCAN can choose the wrong magnetic order, or give one to a crystal that really has none."], "caution": "The crystal's structure or ground state is in some doubt; see the notes after the results.", "structure": {"cell": {"a": 15.884, "b": 7.758, "c": 10.683, "beta": 98.83}, "sites": [["Gd", "4e", 0, 0.1024, 0.25], ["Gd", "8f", 0.2019, 0.3743, 0.6802], ["Si", "8f", 0.1587, 0.0386, 0.0262], ["S", "8f", 0.0689, 0.1593, 0.5354], ["S", "8f", 0.1435, 0.2479, 0.1464], ["S", "8f", 0.1486, 0.1, 0.8321], ["S", "8f", 0.2183, 0.4333, 0.4137], ["At", "4e", 0, 0.5196, 0.25]], "relaxed_in": "r²SCAN", "starting_structure": "a guess, made by putting other elements into another crystal's structure, with its cell estimated from like compounds, by learned potentials and a fit to DFT's volumes"}, "values": {"mean_charges_e": {"Gd": 1.98, "Si": 2.73, "S": -1.36, "At": -0.52}, "mean_basin_volumes_Å3": {"Gd": 17.2, "Si": 5.2, "S": 27.2, "At": 45.8}}, "ground_state": {"method": "r²SCAN", "program": "our DFT code", "energy_above_hull_meV_per_atom": 7, "magnetic_order": "antiferromagnetic", "kind_of_order_is_decided_in_this_method": false}, "notes_on_the_results": {"notes": ["The remaining notes are on the crystal's structure and ground state.", "The magnetic order is undecided, since the lowest states are too close to rank with confidence.", "The ground state's band edges weren't searched for again with spin–orbit coupling, so its gap with that may be too wide."]}, "run_times": {"this_property": ["Our DFT code, r²SCAN single point with Bader charges (28 atoms, 72 k-points, spin-polarised): 3.7 min on 16 vCPUs (Intel Xeon)."]}}